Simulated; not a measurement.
{"material": "Fd-3m TiW(110) [bcc (110)] on F-43m InSb(110)", "family": "metals on semiconductors and insulators", "design": {"substrate": "InSb", "film": "TiW", "fit": 1}, "method": "One abrupt interface between two stoichiometric slabs in vacuum, at 0 K, with the film strained to the substrate. Indices are on the axes of each space group's standard setting. Each crystal was relaxed beforehand in r²SCAN+rVV10 in VASP. The learned potential PET-MAD ranked its faces and endings, and with D3 chose the arrangement, and but for magnetic metals and some other magnets set the film's thinning and inner displacements and each slab's far face, which DFT holds as they are. r²SCAN+rVV10 in our DFT code (PAW, 480 eV, dipole correction) relaxed up to 6 Å on each side of the interface, and the same atoms of each slab alone, for up to three pairs of endings. The values are those of the pair with the highest work of separation less the cost of its two cuts, which is the potential's less what the bare slabs gain in DFT. Band edges are those of the unstrained bulk crystals in HSE06, plus any spin–orbit shift from r²SCAN in VASP, lined up by the atoms' potentials in each slab's middle, and followed to the interface along any field there.", "check_against_measurements": {"summary": "The barriers were compared with published measurements on 249 pairs, whatever face was measured and with a pair's two barriers related by its measured gap, and were 0.45 eV off for electrons and 0.53 for holes (root mean square), with the largest misses on wide gaps. Their differences between two substrates under one metal beat predicting none, though for electrons only narrowly without the gaps of over 5 eV, but those between two metals on one substrate didn't: they were 0.44 eV off against 0.38, though 70% of those measured at 0.2 eV or more had the right sign. The works were compared with those of 62 pairs, mostly from liquid drops on ceramics or glass and then raised by 28% (the median by which the solid metals' calculated surface energies exceed their liquids' measured surface tensions), and were 0.76 J/m² too high on average, most of all on nitrides, SiC and diamond, and their differences were worse than predicting none (1.04 against 0.54 J/m²). The dipole is unchecked. Where two metals' barriers were calculated to differ by 0.65 eV or more, the measured difference was typically a third of that, so a ranking of metals is the calculation's, and may not hold in real contacts. The 25 electron barriers that were calculated at 0.6 eV or less, with 1.5 eV or more for holes, were 0.5 eV too low on average. About a fifth of the library was added after this comparison: most of its magnets, ordered alloys and semimetals, every crystal of over 24 atoms, and those with Pr, Nd or a noble gas. Eleven electron barriers with those metals, seven of them Cr's, were then 0.77 eV off, or 0.43 without Cr on BN, which was 2.2 eV too low. Three more were stopped unfinished.", "properties": {"electron barrier": {"bar": "missed, with an error in a change of substrate of 0.63 eV, against a bar of 0.40 and 1.31 for predicting no change", "least_change_taken_as_resolved": "0.65 eV"}, "hole barrier": {"bar": "missed, with an error in a change of substrate of 0.80 eV, against a bar of 0.40 and 1.71 for predicting no change", "least_change_taken_as_resolved": "0.8 eV"}}, "failed": {"a barrier's change between two metals on one substrate": "an error of 0.44 eV, against a bar of 0.40 and 0.38 for predicting no change", "work of separation": "an error in a change of 1.04 J/m², against a bar of 0.45 and 0.54 for predicting no change"}}, "known_limit": "Against measurements of liquid metals on crystals with a gap, this method's works of separation did worse than predicting no change. They are those of ideal, clean faces, and can be many times the measured ones, above all on diamond, SiC and nitrides. Our DFT code often warns that a k-mesh, which is shifted off Γ, lacks the crystal's symmetry. For 107 bulk crystals with that warning, the HSE06 gaps were within 0.1 eV of VASP's. Its effect on the slabs is untested.", "warnings": ["TiW is a small ordered cell, which stands for a crystal whose mixed atoms are usually disordered.", "Nothing tests how far the two crystals would react in time, or whether this interface could be grown. Other faces, endings or oxygen contents can give very different values."], "caution": "Some of these results are doubtful; see the notes after them.", "substrate": {"formula": "InSb", "space_group": "F-43m", "lattice_lengths_A": [6.528, 6.528, 6.528], "face": "(110)", "cells_in_the_ending": 1, "outer_planes_before_relaxing": "InSb, InSb at 2.3 Å", "on_the_relaxed_bare_face": "each element's outermost atom lies at a depth of 0.0 Å for Sb and 0.8 Å for In", "hse06_gap_eV": 0.09, "r2scan_rvv10_gap_without_spin_orbit_coupling_eV": 0.09, "spin_orbit_coupling_included": true, "bare_ionisation_energy_eV": 4.59, "bare_electron_affinity_eV": 4.5}, "film": {"formula": "TiW", "space_group": "Fd-3m", "lattice_lengths_A": [6.341, 6.341, 6.341], "face": "(110)", "cells_in_the_ending": 1, "outer_planes_before_relaxing": "Ti₂W₂, Ti₂W₂ at 2.2 Å", "on_the_relaxed_bare_face": "each element's outermost atom lies at a depth of 0.0 Å for Ti and 0.2 Å for W", "note": "The lattice lengths are the unstrained crystal's, and the bare levels the strained film's.", "bare_work_function_eV": 4.61}, "fit": "1 cell of TiW(110) on 1 of InSb(110), with [1-10] along [1-10], in 30.1 Å² and 44 atoms; the film is strained by +2.9% and +2.9% in the plane and −3.3% along its normal", "values": {"electron_barrier_eV": -0.52, "hole_barrier_eV": 0.61, "work_of_separation_J_per_m2": 2.48, "shortest_distance_across_A": 2.74, "interface_dipole_eV": 0.63}, "standard_errors": {"electron_barrier_eV": 0.52, "hole_barrier_eV": 0.52, "interface_dipole_eV": 0.52}, "definitions": {"electron_barrier_eV": "The substrate's conduction edge less the Fermi level.", "hole_barrier_eV": "The Fermi level less the substrate's valence edge.", "work_of_separation_J_per_m2": "The energy to part the interface into two relaxed slabs, with the film still strained.", "shortest_distance_across_A": "The shortest distance between an atom of the substrate and one of the film.", "interface_dipole_eV": "How far joining raises the film's levels against the substrate's, from where a common vacuum level puts them.", "standard_errors": "Rough allowances for tied endings, a field in a slab, charge in r²SCAN's bands or a semimetal's gap on the k-mesh. They aren't statistical, and leave out the method's own error."}, "search": ["the learned potential PET-MAD, with D3's dispersion, relaxed 32 placings, and has a work of separation of 2.48 J/m² for this one", "InSb ends, before relaxing and in one cell of its face, in InSb, InSb at 2.3 Å", "TiW ends, before relaxing and in one cell of its face, in Ti₂W₂, Ti₂W₂ at 2.2 Å", "TiW's indices are on its ordered cell's axes, and its (110) is the (110) face of its parent bcc"], "other_endings": [], "bonding": "shortest distance across 2.74 Å (W–Sb, the film's atom first); contacts within 1.17 times their covalent radii and 0.7 Å of both atoms' shortest: W–Sb 3.3 per nm² at 2.74 Å, W–In 3.3 per nm² at 2.76 Å, Ti–Sb 10.0 per nm² at 2.87–3.07 Å, Ti–In 10.0 per nm² at 2.98–3.15 Å", "structure": {"cell_A": [[4.616, 0.0, 0.0], [0.0, 6.528, 0.0], [0.0, 0.0, 48.0]], "symbols": "In Sb In Sb In Sb In Sb In Sb In Sb In Sb In Sb In Sb In Sb Ti Ti W W Ti Ti W W Ti Ti W W Ti Ti W W Ti Ti W W Ti Ti W W", "substrate_atoms": 20, "positions_from_the_learned_potential_A": [[2.3, 3.73, 7.7], [0.0, 5.1, 6.88], [0.01, 6.47, 9.38], [2.31, 1.58, 9.48], [2.31, 3.26, 11.75], [0.0, 4.9, 11.75], [0.0, 0.0, 14.06], [2.31, 1.63, 14.06], [2.31, 3.26, 16.37], [0.0, 4.9, 16.37], [0.0, 0.0, 18.68], [2.31, 1.63, 18.68], [2.31, 3.26, 20.98], [0.0, 4.9, 20.98], [0.0, 0.0, 23.29], [2.31, 1.63, 23.29], [2.3, 3.27, 25.56], [4.61, 4.9, 25.6], [4.61, 6.25, 28.02], [2.3, 1.86, 28.07], [4.6, 3.25, 41.12], [2.3, 4.95, 41.11], [2.3, 1.63, 40.96], [4.6, 0.04, 40.97], [2.29, 0.03, 38.92], [4.6, 1.64, 38.93], [4.6, 4.92, 38.97], [2.29, 3.28, 38.97], [4.6, 3.29, 36.76], [2.29, 4.91, 36.76], [2.3, 1.66, 36.76], [4.6, 0.01, 36.76], [2.29, 0.03, 34.59], [4.6, 1.64, 34.58], [4.6, 4.93, 34.61], [2.29, 3.26, 34.6], [4.6, 3.25, 32.46], [2.29, 4.94, 32.46], [2.29, 1.64, 32.37], [4.6, 0.03, 32.38], [2.3, 6.46, 30.19], [4.61, 1.75, 30.15], [4.61, 4.82, 30.41], [2.29, 3.36, 30.34]], "relaxed_positions_A": [[2.3, 3.73, 7.7], [0.0, 5.1, 6.88], [0.01, 6.47, 9.38], [2.31, 1.58, 9.48], [2.31, 3.26, 11.75], [0.0, 4.9, 11.75], [0.0, 0.0, 14.06], [2.31, 1.63, 14.06], [2.31, 3.26, 16.37], [0.0, 4.9, 16.37], [0.0, 0.0, 18.68], [2.31, 1.63, 18.68], [2.31, 3.26, 20.98], [0.0, 4.9, 20.98], [0.0, 0.0, 23.29], [2.31, 1.63, 23.29], [2.3, 3.25, 25.61], [4.61, 4.89, 25.58], [4.61, 6.2, 28.04], [2.3, 1.83, 28.08], [4.6, 3.27, 41.09], [2.3, 4.97, 41.09], [2.3, 1.65, 40.94], [4.6, 0.05, 40.94], [2.3, 0.05, 38.9], [4.6, 1.66, 38.9], [4.6, 4.94, 38.94], [2.3, 3.3, 38.94], [4.6, 3.3, 36.73], [2.29, 4.93, 36.73], [2.3, 1.68, 36.73], [4.6, 0.03, 36.73], [2.29, 0.06, 34.57], [4.6, 1.64, 34.57], [4.6, 4.96, 34.59], [2.3, 3.27, 34.59], [4.6, 3.26, 32.48], [2.3, 4.95, 32.49], [2.3, 1.66, 32.36], [4.6, 0.04, 32.38], [2.3, 6.39, 30.17], [4.6, 1.82, 30.11], [4.6, 4.82, 30.42], [2.3, 3.4, 30.33]], "largest_force_eV_per_A": 0.022}, "notes_on_the_results": {"warnings": ["r²SCAN inverts InSb's bands, at least with spin–orbit coupling, so its shifts are those of its p and s levels at Γ, which were told apart once beforehand. Its edges are less sure for that.", "The Fermi level has reached r²SCAN's own conduction band, whose carriers hold it back, so the barriers are less sure. The edges are read just behind the relaxed atoms.", "A negative barrier's size isn't reliable, since the edges were corrected after the charge had settled, and the k-mesh misses the band's extremum. It means that there is little or no barrier, and that the other is about the gap."]}, "run_times": ["structure search with the learned potential PET-MAD and D3 (44 atoms): 114 s on 16 vCPUs (AMD EPYC).", "r²SCAN+rVV10 potentials and edges of a bulk crystal in our DFT code (2 atoms): 5 s on 16 vCPUs (AMD EPYC).", "HSE06 band edges of a bulk crystal in our DFT code (2 atoms): 6 s on 16 vCPUs (AMD EPYC).", "r²SCAN+rVV10 relaxation of a slab in our DFT code, 3 runs (20 to 44 atoms): 48 to 285 s each on 16 vCPUs (AMD EPYC, Intel Xeon).", "r²SCAN+rVV10 single point of a slab in our DFT code, 3 runs (20 to 44 atoms): 50 to 151 s each on 16 vCPUs (Intel Xeon)."]}